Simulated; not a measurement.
{"series": "Thermal ALD from Ru(dmbd)(CO)3 and Al(N(CH3)2)3 and then H2", "what_changes": "the film or its face", "about": "These values are gathered from the members' own records, and the series may have further members that aren't given here. A pair of members is compared in the methods that have both. The methods disagree on it if two put it in opposite orders, each by more than any stated margin, and it's otherwise too close to tell if one is within that margin. Signs are counted likewise. A percentage is null where the mean size is within the margin. Agreement between methods doesn't show that they're right.", "quantities": [{"quantity": "the lowest temperature at which one dose of the precursor by itself leaves a C atom a nm² in broken ligands, in K", "methods_and_checks": ["Our own mean-field simulations of thermal ALD on one face of the film, every 25 °C from 50 to 650 °C, with rate constants from plane-wave DFT: rev-vdW-DF2's structures and vibrations, and each functional's single points. Doses are 10 Pa of the precursor for 2 s and 100 Pa of each co-reactant for 10 s. optB88-vdW is close kin to rev-vdW-DF2, and RPBE has no dispersion, which can give a molecule a false barrier to landing. The model has only the film's own surface and buries free carbon only where a quantity says so, so it can miss the decomposition that ends a real window. It assumes that by-products never return, so that an uphill cycle can run, that a dose of Si or B limits itself, and that just one layer of a compound film can react in a cycle, and mixes freely. It also assumes that H and a co-reactant's own species don't crowd the precursor's, though in DFT's layers they do. Many windows rest on that, so a note gives rev-vdW-DF2's value with shared crowding where it differs. Each cycle has its own list of steps, whose choice can change a carbon-bearing precursor's growth hundreds of times, and decide whether there is any. A full layer can jam, since a step's products need their whole size in it, which can give a false lack of growth. Growth can be very sensitive to those sizes: making one residue 7% smaller cut one cycle's a hundredfold, and giving fragments that differ only in H their own sizes, in place of one, moved some onsets by over 200 K, in several functionals alike. Growth counts as the film's where it's near its composition, the precursor doesn't go on depositing with its residues, and no one foreign solid stays favoured, with over one atom a nm² of its foreign elements on the face, through all the doses (in unlimited growth, the precursor's) of the last cycle, or of most of the last ones where they swing. One usually is after some dose, so a real film may be impure. Growth doesn't count as self-limited where a longer dose of the precursor, or of a co-reactant with Al or Zn, was found to raise the deposit steeply, to several layers. All four functionals put every checked deposition from a halide, a carbonyl or RuO4 too far uphill, by about half of its enthalpy's mean size, so a lack of growth, or etching, may be false even where they agree. This model missed our pass mark against published processes (70% of each outcome right, and temperatures within 50 K, better than guessing their median and 75% in order). So did an earlier version, whose cases guided its changes. It ran at its own doses, on flat faces, and is fitted to no case, but wasn't built blind to any. Growth counted, self-limited or not, at any temperature that the paper tried, unless one foreign solid stayed favoured. The figures are rev-vdW-DF2's. Its new cases are too few for a pass. Of 6 processes that grew the metal, it grew it in 3, but all of those are just old cases with one more dose. In 6 that grew an oxide or a nitride, it grew no metal, but nothing else either. For 7 precursors, its temperatures of decomposition were a mean 219 K from the published ones (42% of the absolute temperature; +162 K with its sign), or 120 K (23%; +40 K) if their carbon can become graphite, against 85 K for guessing their median. Many of the published ones are only upper bounds, and one is disputed. On the old cases, which are no test of the changes, it grew the metal in 19 of the 24 that did (RPBE in 4, and rev-vdW-DF2 in 2 if every adsorbate crowds every other), and wrongly in 3 of the 11 that didn't. It was off by 78 K (16%; +58 K) in 18 lowest reported temperatures of growth, against 47 K for guessing, and by 267 K (50%; +255 K) in 8 of decomposition, or 126 K (24%; +37 K) with graphite, against 86 K. Temperatures outside 50 to 650 °C count as those ends, and without graphite 9 of the 15 precursors didn't decompose below 650 °C. Most of the processes that grew the metal burn the ligands of Ru, Rh or Ir, and none confirms the model's growth from a chloride, or of a silicide or an aluminide. The model also missed our pass mark on published processes for Co, Cu, Ni, Pt, W and four nitrides, with no silicide or aluminide among them. They were listed beforehand, but the model was then changed after runs on closely related cycles, and a few weren't calculated. In rev-vdW-DF2 it grew the metal in 13 of 15 that did (7 if every adsorbate crowds every other, and 4 in RPBE), though two of those were only a Cu precursor's own decomposition. The count stayed at 13 until more of nitrogen's steps were added, which made it 14, but that came after these results had been seen, so the gain is no test. It grew the metal in just 2 of 12 more that had been set aside as poorer tests. It grew a conducting nitride in 2 of 10 that did, and only from 450 °C. Of 28 that gave an oxide, another nitride or nothing, it wrongly grew the conductor in 11 (4 with that crowding), and nothing in 14. With O₂ or O₃ as the only co-reactant, all 12 processes of Co, Cu, Ni and W really gave oxides, but it gave the metal in 7. It was off by a mean 122 K (23% of the absolute temperature; +89 K with its sign) in 11 lowest reported temperatures of growth, most of all on the nitrides, against 79 K for guessing their median. In 11 temperatures of decomposition, many only bounds and none on Cu or Ni, it was off by 264 K (51%; +264 K), or 135 K (26%; +84 K) with graphite, against 66 K. Those figures count as 650 °C the 2 that didn't grow below that, and the 7 that didn't decompose (1 with graphite)."], "members": [{"member": "RuAl(100)", "note": "None up to 923 K in RPBE. Any metal from the precursor by itself grows at this compound face's rates, though it would soon cover the face, so such growth may be false. The precursor's carbon has no sink in the model's main runs, so any that stays shuts the face, and limits the growth by assumption. A lack of deposition by the precursor alone, or a window's upper end, is therefore no sign that it's stable. In the other limit, if its carbon can also become graphite with no barrier, which may be too easy, the precursor alone first goes on depositing at 425 °C in rev-vdW-DF2. Only bare C atoms and chains become graphite, so any other fragments can jam the face, and delay that by over 100 K."}, {"member": "RuAl(110)", "note": "The precursor's carbon has no sink in the model's main runs, so any that stays shuts the face, and limits the growth by assumption. A lack of deposition by the precursor alone, or a window's upper end, is therefore no sign that it's stable. In the other limit, if its carbon can also become graphite with no barrier, which may be too easy, the precursor alone first goes on depositing at 175 °C in rev-vdW-DF2. Only bare C atoms and chains become graphite, so any other fragments can jam the face, and delay that by over 100 K.", "rev-vdW-DF2": 423.0, "r²SCAN+rVV10": 423.0, "optB88-vdW": 448.0, "RPBE": 398.0}]}, {"quantity": "the lowest temperature at which the precursor by itself goes on depositing if its carbon can also become graphite with no barrier, in K", "methods_and_checks": ["Our own mean-field simulations of thermal ALD on one face of the film, every 25 °C from 50 to 650 °C, with rate constants from plane-wave DFT: rev-vdW-DF2's structures and vibrations, and each functional's single points. Doses are 10 Pa of the precursor for 2 s and 100 Pa of each co-reactant for 10 s. optB88-vdW is close kin to rev-vdW-DF2, and RPBE has no dispersion, which can give a molecule a false barrier to landing. The model has only the film's own surface and buries free carbon only where a quantity says so, so it can miss the decomposition that ends a real window. It assumes that by-products never return, so that an uphill cycle can run, that a dose of Si or B limits itself, and that just one layer of a compound film can react in a cycle, and mixes freely. It also assumes that H and a co-reactant's own species don't crowd the precursor's, though in DFT's layers they do. Many windows rest on that, so a note gives rev-vdW-DF2's value with shared crowding where it differs. Each cycle has its own list of steps, whose choice can change a carbon-bearing precursor's growth hundreds of times, and decide whether there is any. A full layer can jam, since a step's products need their whole size in it, which can give a false lack of growth. Growth can be very sensitive to those sizes: making one residue 7% smaller cut one cycle's a hundredfold, and giving fragments that differ only in H their own sizes, in place of one, moved some onsets by over 200 K, in several functionals alike. Growth counts as the film's where it's near its composition, the precursor doesn't go on depositing with its residues, and no one foreign solid stays favoured, with over one atom a nm² of its foreign elements on the face, through all the doses (in unlimited growth, the precursor's) of the last cycle, or of most of the last ones where they swing. One usually is after some dose, so a real film may be impure. Growth doesn't count as self-limited where a longer dose of the precursor, or of a co-reactant with Al or Zn, was found to raise the deposit steeply, to several layers. All four functionals put every checked deposition from a halide, a carbonyl or RuO4 too far uphill, by about half of its enthalpy's mean size, so a lack of growth, or etching, may be false even where they agree. This model missed our pass mark against published processes (70% of each outcome right, and temperatures within 50 K, better than guessing their median and 75% in order). So did an earlier version, whose cases guided its changes. It ran at its own doses, on flat faces, and is fitted to no case, but wasn't built blind to any. Growth counted, self-limited or not, at any temperature that the paper tried, unless one foreign solid stayed favoured. The figures are rev-vdW-DF2's. Its new cases are too few for a pass. Of 6 processes that grew the metal, it grew it in 3, but all of those are just old cases with one more dose. In 6 that grew an oxide or a nitride, it grew no metal, but nothing else either. For 7 precursors, its temperatures of decomposition were a mean 219 K from the published ones (42% of the absolute temperature; +162 K with its sign), or 120 K (23%; +40 K) if their carbon can become graphite, against 85 K for guessing their median. Many of the published ones are only upper bounds, and one is disputed. On the old cases, which are no test of the changes, it grew the metal in 19 of the 24 that did (RPBE in 4, and rev-vdW-DF2 in 2 if every adsorbate crowds every other), and wrongly in 3 of the 11 that didn't. It was off by 78 K (16%; +58 K) in 18 lowest reported temperatures of growth, against 47 K for guessing, and by 267 K (50%; +255 K) in 8 of decomposition, or 126 K (24%; +37 K) with graphite, against 86 K. Temperatures outside 50 to 650 °C count as those ends, and without graphite 9 of the 15 precursors didn't decompose below 650 °C. Most of the processes that grew the metal burn the ligands of Ru, Rh or Ir, and none confirms the model's growth from a chloride, or of a silicide or an aluminide. The model also missed our pass mark on published processes for Co, Cu, Ni, Pt, W and four nitrides, with no silicide or aluminide among them. They were listed beforehand, but the model was then changed after runs on closely related cycles, and a few weren't calculated. In rev-vdW-DF2 it grew the metal in 13 of 15 that did (7 if every adsorbate crowds every other, and 4 in RPBE), though two of those were only a Cu precursor's own decomposition. The count stayed at 13 until more of nitrogen's steps were added, which made it 14, but that came after these results had been seen, so the gain is no test. It grew the metal in just 2 of 12 more that had been set aside as poorer tests. It grew a conducting nitride in 2 of 10 that did, and only from 450 °C. Of 28 that gave an oxide, another nitride or nothing, it wrongly grew the conductor in 11 (4 with that crowding), and nothing in 14. With O₂ or O₃ as the only co-reactant, all 12 processes of Co, Cu, Ni and W really gave oxides, but it gave the metal in 7. It was off by a mean 122 K (23% of the absolute temperature; +89 K with its sign) in 11 lowest reported temperatures of growth, most of all on the nitrides, against 79 K for guessing their median. In 11 temperatures of decomposition, many only bounds and none on Cu or Ni, it was off by 264 K (51%; +264 K), or 135 K (26%; +84 K) with graphite, against 66 K. Those figures count as 650 °C the 2 that didn't grow below that, and the 7 that didn't decompose (1 with graphite)."], "members": [{"member": "RuAl(100)", "note": "No temperature can be given in RPBE. Any metal from the precursor by itself grows at this compound face's rates, though it would soon cover the face, so such growth may be false. The precursor's carbon has no sink in the model's main runs, so any that stays shuts the face, and limits the growth by assumption. A lack of deposition by the precursor alone, or a window's upper end, is therefore no sign that it's stable. In the other limit, if its carbon can also become graphite with no barrier, which may be too easy, the precursor alone first goes on depositing at 425 °C in rev-vdW-DF2. Only bare C atoms and chains become graphite, so any other fragments can jam the face, and delay that by over 100 K.", "rev-vdW-DF2": 698.0, "r²SCAN+rVV10": 773.0, "optB88-vdW": 698.0}, {"member": "RuAl(110)", "note": "The precursor's carbon has no sink in the model's main runs, so any that stays shuts the face, and limits the growth by assumption. A lack of deposition by the precursor alone, or a window's upper end, is therefore no sign that it's stable. In the other limit, if its carbon can also become graphite with no barrier, which may be too easy, the precursor alone first goes on depositing at 175 °C in rev-vdW-DF2. Only bare C atoms and chains become graphite, so any other fragments can jam the face, and delay that by over 100 K.", "rev-vdW-DF2": 448.0, "r²SCAN+rVV10": 473.0, "optB88-vdW": 448.0, "RPBE": 523.0}], "agreement": {"margin": 25.0, "all methods but RPBE": {"on_each_member's_sign": {"agree": 2, "disagree": 0}, "on_each_pair's_order": {"agree": 1, "disagree": 0}}, "all methods": {"on_each_member's_sign": {"agree": 2, "disagree": 0}, "on_each_pair's_order": {"agree": 1, "disagree": 0}}, "r²SCAN+rVV10 against rev-vdW-DF2": {"on_each_member's_sign": {"agree": 2, "disagree": 0}, "on_each_pair's_order": {"agree": 1, "disagree": 0}, "mean_difference": 50.0, "mean_absolute_difference_as_percent_of_the_mean_size": 8.7, "mean_absolute_difference_in_changes_between_members_as_percent_of_their_mean_size": 20.0}, "optB88-vdW against rev-vdW-DF2": {"on_each_member's_sign": {"agree": 2, "disagree": 0}, "on_each_pair's_order": {"agree": 1, "disagree": 0}, "mean_difference": 0.0, "mean_absolute_difference_as_percent_of_the_mean_size": 0.0, "mean_absolute_difference_in_changes_between_members_as_percent_of_their_mean_size": 0.0}}}, {"quantity": "the width of the film's window of self-limited growth up to 400 °C, in K (25 for each temperature in it)", "methods_and_checks": ["Our own mean-field simulations of thermal ALD on one face of the film, every 25 °C from 50 to 650 °C, with rate constants from plane-wave DFT: rev-vdW-DF2's structures and vibrations, and each functional's single points. Doses are 10 Pa of the precursor for 2 s and 100 Pa of each co-reactant for 10 s. optB88-vdW is close kin to rev-vdW-DF2, and RPBE has no dispersion, which can give a molecule a false barrier to landing. The model has only the film's own surface and buries free carbon only where a quantity says so, so it can miss the decomposition that ends a real window. It assumes that by-products never return, so that an uphill cycle can run, that a dose of Si or B limits itself, and that just one layer of a compound film can react in a cycle, and mixes freely. It also assumes that H and a co-reactant's own species don't crowd the precursor's, though in DFT's layers they do. Many windows rest on that, so a note gives rev-vdW-DF2's value with shared crowding where it differs. Each cycle has its own list of steps, whose choice can change a carbon-bearing precursor's growth hundreds of times, and decide whether there is any. A full layer can jam, since a step's products need their whole size in it, which can give a false lack of growth. Growth can be very sensitive to those sizes: making one residue 7% smaller cut one cycle's a hundredfold, and giving fragments that differ only in H their own sizes, in place of one, moved some onsets by over 200 K, in several functionals alike. Growth counts as the film's where it's near its composition, the precursor doesn't go on depositing with its residues, and no one foreign solid stays favoured, with over one atom a nm² of its foreign elements on the face, through all the doses (in unlimited growth, the precursor's) of the last cycle, or of most of the last ones where they swing. One usually is after some dose, so a real film may be impure. Growth doesn't count as self-limited where a longer dose of the precursor, or of a co-reactant with Al or Zn, was found to raise the deposit steeply, to several layers. All four functionals put every checked deposition from a halide, a carbonyl or RuO4 too far uphill, by about half of its enthalpy's mean size, so a lack of growth, or etching, may be false even where they agree. This model missed our pass mark against published processes (70% of each outcome right, and temperatures within 50 K, better than guessing their median and 75% in order). So did an earlier version, whose cases guided its changes. It ran at its own doses, on flat faces, and is fitted to no case, but wasn't built blind to any. Growth counted, self-limited or not, at any temperature that the paper tried, unless one foreign solid stayed favoured. The figures are rev-vdW-DF2's. Its new cases are too few for a pass. Of 6 processes that grew the metal, it grew it in 3, but all of those are just old cases with one more dose. In 6 that grew an oxide or a nitride, it grew no metal, but nothing else either. For 7 precursors, its temperatures of decomposition were a mean 219 K from the published ones (42% of the absolute temperature; +162 K with its sign), or 120 K (23%; +40 K) if their carbon can become graphite, against 85 K for guessing their median. Many of the published ones are only upper bounds, and one is disputed. On the old cases, which are no test of the changes, it grew the metal in 19 of the 24 that did (RPBE in 4, and rev-vdW-DF2 in 2 if every adsorbate crowds every other), and wrongly in 3 of the 11 that didn't. It was off by 78 K (16%; +58 K) in 18 lowest reported temperatures of growth, against 47 K for guessing, and by 267 K (50%; +255 K) in 8 of decomposition, or 126 K (24%; +37 K) with graphite, against 86 K. Temperatures outside 50 to 650 °C count as those ends, and without graphite 9 of the 15 precursors didn't decompose below 650 °C. Most of the processes that grew the metal burn the ligands of Ru, Rh or Ir, and none confirms the model's growth from a chloride, or of a silicide or an aluminide. The model also missed our pass mark on published processes for Co, Cu, Ni, Pt, W and four nitrides, with no silicide or aluminide among them. They were listed beforehand, but the model was then changed after runs on closely related cycles, and a few weren't calculated. In rev-vdW-DF2 it grew the metal in 13 of 15 that did (7 if every adsorbate crowds every other, and 4 in RPBE), though two of those were only a Cu precursor's own decomposition. The count stayed at 13 until more of nitrogen's steps were added, which made it 14, but that came after these results had been seen, so the gain is no test. It grew the metal in just 2 of 12 more that had been set aside as poorer tests. It grew a conducting nitride in 2 of 10 that did, and only from 450 °C. Of 28 that gave an oxide, another nitride or nothing, it wrongly grew the conductor in 11 (4 with that crowding), and nothing in 14. With O₂ or O₃ as the only co-reactant, all 12 processes of Co, Cu, Ni and W really gave oxides, but it gave the metal in 7. It was off by a mean 122 K (23% of the absolute temperature; +89 K with its sign) in 11 lowest reported temperatures of growth, most of all on the nitrides, against 79 K for guessing their median. In 11 temperatures of decomposition, many only bounds and none on Cu or Ni, it was off by 264 K (51%; +264 K), or 135 K (26%; +84 K) with graphite, against 66 K. Those figures count as 650 °C the 2 that didn't grow below that, and the 7 that didn't decompose (1 with graphite)."], "members": [{"member": "RuAl(100)", "note": "Any metal from the precursor by itself grows at this compound face's rates, though it would soon cover the face, so such growth may be false. The precursor's carbon has no sink in the model's main runs, so any that stays shuts the face, and limits the growth by assumption. A lack of deposition by the precursor alone, or a window's upper end, is therefore no sign that it's stable. In the other limit, if its carbon can also become graphite with no barrier, which may be too easy, the precursor alone first goes on depositing at 425 °C in rev-vdW-DF2. Only bare C atoms and chains become graphite, so any other fragments can jam the face, and delay that by over 100 K.", "rev-vdW-DF2": 0.0, "r²SCAN+rVV10": 0.0, "optB88-vdW": 0.0, "RPBE": 0.0}, {"member": "RuAl(110)", "note": "The precursor's carbon has no sink in the model's main runs, so any that stays shuts the face, and limits the growth by assumption. A lack of deposition by the precursor alone, or a window's upper end, is therefore no sign that it's stable. In the other limit, if its carbon can also become graphite with no barrier, which may be too easy, the precursor alone first goes on depositing at 175 °C in rev-vdW-DF2. Only bare C atoms and chains become graphite, so any other fragments can jam the face, and delay that by over 100 K. In rev-vdW-DF2 at 400 °C a dose converts or removes nearly all of the main solid in the one layer within reach, so with a deeper reach it might go on.", "rev-vdW-DF2": 0.0, "r²SCAN+rVV10": 0.0, "optB88-vdW": 0.0, "RPBE": 0.0}], "agreement": {"margin": 25.0, "all methods but RPBE": {"on_each_member's_sign": {"agree": 0, "disagree": 0, "too_close_to_tell": 2}, "on_each_pair's_order": {"agree": 0, "disagree": 0, "too_close_to_tell": 1}}, "all methods": {"on_each_member's_sign": {"agree": 0, "disagree": 0, "too_close_to_tell": 2}, "on_each_pair's_order": {"agree": 0, "disagree": 0, "too_close_to_tell": 1}}, "r²SCAN+rVV10 against rev-vdW-DF2": {"on_each_member's_sign": {"agree": 0, "disagree": 0, "too_close_to_tell": 2}, "on_each_pair's_order": {"agree": 0, "disagree": 0, "too_close_to_tell": 1}, "mean_difference": 0.0, "mean_absolute_difference_as_percent_of_the_mean_size": null, "mean_absolute_difference_in_changes_between_members_as_percent_of_their_mean_size": null}, "optB88-vdW against rev-vdW-DF2": {"on_each_member's_sign": {"agree": 0, "disagree": 0, "too_close_to_tell": 2}, "on_each_pair's_order": {"agree": 0, "disagree": 0, "too_close_to_tell": 1}, "mean_difference": 0.0, "mean_absolute_difference_as_percent_of_the_mean_size": null, "mean_absolute_difference_in_changes_between_members_as_percent_of_their_mean_size": null}, "RPBE against rev-vdW-DF2": {"on_each_member's_sign": {"agree": 0, "disagree": 0, "too_close_to_tell": 2}, "on_each_pair's_order": {"agree": 0, "disagree": 0, "too_close_to_tell": 1}, "mean_difference": 0.0, "mean_absolute_difference_as_percent_of_the_mean_size": null, "mean_absolute_difference_in_changes_between_members_as_percent_of_their_mean_size": null}}}]}